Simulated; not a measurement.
{"formula": "RbAt", "space_group": "Fm-3m", "property": "relaxed structure and formation energy", "method": {"name": "r²SCAN+rVV10", "program": "our DFT code", "known_error": "On compounds with a large volume per atom in our tests, it missed measured formation enthalpies by 0.06 eV per atom and volumes by 1.7% on average."}, "notes": ["A learned potential took the relaxation's first steps, and DFT finished it. No distortion of lower symmetry was looked for, except any that an order of spins or orbitals brings, so the crystal may be unstable against one.", "The values with spin–orbit coupling rest on a further run, with no atom moved. All the others leave it out. In our tests on six compounds, our DFT code and VASP differed by 0.01 eV per atom on average in the coupling's effect on the formation energy.", "The hull is built from a list of measured and predicted phases of these elements, in the same method. Most of those were relaxed by a learned potential and then loosely by DFT, which in a few left the potential's cell as it was.", "Nearly all the compounds of At from which the hull is built are copies of like elements' compounds, so a missing competing phase is likelier than usual.", "Spin–orbit coupling, left out unless a result names it, is strong in At. In our r²SCAN tests it raised four astatides' formation energies by 0.2 eV per At atom, lowered KAtF₄'s by as much, and narrowed the astatides' gaps by up to 0.9 eV.", "Astatine has no stable isotope, so this crystal is radioactive.", "The gap in r²SCAN+rVV10 is typically 20 to 30% too narrow, by our tests.", "With spin–orbit coupling a gap in r²SCAN+rVV10 is usually too narrow, so it needn't be nearer the real one than the gap without."], "values": {"formation_energy_eV_per_atom": -1.514, "energy_above_hull_meV_per_atom": 0, "band_gap_eV": 3.54, "gap_is_direct": true, "least_direct_gap_eV": 3.54, "density_g_per_cm3": 4.71, "volume_Å3_per_atom": 52.09, "magnetic_order": "none", "formation_energy_with_spin_orbit_eV_per_atom": -1.401, "band_gap_with_spin_orbit_eV": 2.7, "least_direct_gap_with_spin_orbit_eV": 2.7, "dimensions_of_bonding": 3, "is_polar": false, "nearest_neighbours_Å": {"Rb–At": 3.73}, "neighbours": {"Rb": "6 At at 3.73 Å [RbAt₆ octahedron]", "At": "6 Rb at 3.73 Å"}, "lowest_mixture_of_other_formulas": [{"formula": "Rb6At5", "space_group": "C2/m", "share_of_atoms": 0.786, "formation_energy_eV_per_atom": -1.335, "structure_is_by_analogy": true}, {"formula": "RbAt2", "space_group": "I4/mmm", "share_of_atoms": 0.214, "formation_energy_eV_per_atom": -0.985, "structure_is_by_analogy": true}], "energy_above_that_mixture_meV_per_atom": -254}, "structure": {"cell": {"a": 7.469}, "sites": [["Rb", "4a", 0, 0, 0], ["At", "4b", 0.5, 0.5, 0.5]], "relaxed_in": "r²SCAN+rVV10", "before_relaxation": {"source": "a guess, made by putting other elements into another crystal's structure, with its cell estimated from like compounds, by learned potentials and a fit to DFT's volumes", "space_group": "Fm-3m", "cell": {"a": 7.516}, "sites": [["Rb", "4a", 0, 0, 0], ["At", "4b", 0.5, 0.5, 0.5]]}}, "notes_on_the_results": {"notes": ["The formation energy is relative to bcc Rb and solid At₂ (a calculated form, as the solid has never been made).", "Another structure of this formula, one built by analogy with a form of RbI, in space group Pm-3m, lies 1 meV per atom below the crystal, which counts as a tie, and its volume is about 12% smaller.", "The relaxed crystal is itself among the listed phases, one built by analogy with a form of RbBr.", "No moments survive from a start with parallel spins.", "The band gap is direct, at Γ."]}, "run_times": {"relaxation_and_ground_state": ["The learned potential PET-MAD, first guess at the structure, which DFT may not use (2 atoms): 14 s on 4 vCPUs (AMD EPYC).", "Our DFT code, r²SCAN+rVV10 single point, 2 runs (2 atoms): 5 s (4×4×4 k-mesh) and 9 s (5×5×5 k-mesh, spin-polarised) on 4 vCPUs (Intel Xeon).", "Our DFT code, r²SCAN+rVV10 relaxation, 2 runs (2 atoms): 11 s (7×7×7 k-mesh, 2 steps) and 60 s (5×5×5 k-mesh, 14 steps) on 4 vCPUs (Intel Xeon).", "Our DFT code, r²SCAN+rVV10 single point with band energies, 2 runs (2 atoms, 5×5×5 k-mesh): 6 s (bands at 29 k-points) and 7 s (bands at 2 k-points) on 4 vCPUs (Intel Xeon).", "Our DFT code, r²SCAN+rVV10+SOC single point with band energies, 2 runs (2 atoms, 4×4×4 k-mesh): 18 s (bands at 6 k-points) and 38 s (with a search for the band edges over many further k-points) on 4 vCPUs (Intel Xeon).", "Together these used 11 vCPU-minutes."]}}